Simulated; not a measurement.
{"film": "amorphous InGaZnO₄ of low density (5.53 g/cm³)", "defect": "an oxygen vacancy", "series": "Oxygen vacancies in amorphous InGaZnO₄ of low density (5.53 g/cm³), from site to site", "method": "Plane-wave PAW DFT in our DFT code, at the one k-point (¼, ¼, ¼) and at the film's own fixed lattice. r²SCAN found the structures, with the middle of a smooth cutoff at 330 eV in the searches and then at 540 eV. HSE06, DD-PBE0 and HISS are single points at those structures, at 510 eV. DD-PBE0 has 1/ε∞ = 0.292 of exact exchange, by the film's calculated ε∞, and HISS is a double range-separated hybrid. An even number of electrons was relaxed without spin, and then tested for a lower magnetic state in r²SCAN, but in the hybrids only at saddles with a narrow gap. \"HSE06, relaxed\" is no single point, but has each structure converged again in HSE06. At each charge DFT relaxed starting structures about the site, and for a full shell that stayed there a learned potential proposed more. The lowest form at the site was taken, which needn't be the lowest in the cell. Where hops were searched, it then settled, step by step, into any lower minimum that it reaches with its electrons kept, either over less than 0.2 eV or, if that minimum is no hop away, by a way no higher than its lowest hop. Values are for the settled form unless they say otherwise. A vacancy lies at that O site of the perfect film which is left over when all O are matched to those by the least movement, so it can move while trapped electrons stay on some of the same metals. An ionised one often settles at another site, and its main level then includes that move. Annealing, which wasn't done, would let an ionised one find lower sites and the glass close up further about it, and so raise its levels. A hop moves an O or H by over 1.5 Å to another site, or changes what an H is bonded to. It keeps any trapped electrons at every minimum and saddle on its way, and in r²SCAN has a barrier back of at least 0.15 eV. Its barrier is r²SCAN's highest saddle over the start, with no zero-point energy or correction for images. Where it has several, those within 0.1 eV of that one were tested too, and some lower ones, as where its prefactor is large. Its rate adds the waiting time over any of them that lengthens the wait by a quarter or more in some method. An untested one may still be the slowest. A rate is along that one way, and counts no time in any minimum but the start. A hop's end may fall further. A single hop may be undone, so these aren't the activation energies of diffusion. Climbing-image nudged elastic bands (NEBs) ran towards the likeliest neighbouring minima. A saddle was sought at each hump, and any that converged was relaxed down both sides, until saddles, or NEBs with no hump, joined the two ends, or a few rounds had run. The lowest hops found are given, with each sort of end in turn. Rates are from harmonic transition-state theory with quantum modes and no thermal expansion, times Skodje and Truhlar's tunnelling factor for a parabolic barrier. A prefactor is one saddle's rate divided by exp(−barrier/kT), so it includes the zero-point energy, which the barrier leaves out. Every method's rate has r²SCAN's prefactor, in which any other mode within 15 cm⁻¹ of zero counts as 15. The modes are the whole cell's, at the lower cutoff. Structures and charges are r²SCAN's. In, Ga and Zn count as bonded to O within 2.65, 2.35 and 2.5 Å, and to H within 2.45, 2.2 and 2.25. A bond to O is broken or made if it passes that by 0.15 Å on both sides. Coordinates are in Å from the O, the vacant site, the H or the middle of two H.", "film's_making": "The film is modelled by 8 cubic, periodic and stoichiometric cells of 168 atoms, with no surface and no hydrogen of their own. A learned potential cooled each from a melt, at 10 K/ps from 1,900 to 700 K, in a swollen box that it then released, which left it less dense, with wider voids. r²SCAN relaxed the cells to zero pressure, though a cube keeps a shear stress of about 1 GPa, and aged them: it put a vacancy (neutral, and +2) or a proton at each O, or a hydride beside each metal atom, relaxed, undid that and relaxed again, and kept any form that was over 0.04 eV lower with no O–O or metal–metal bond. A wider search can still find lower ones. A sputtered or ALD film isn't made so, and its structure may differ.", "known_errors": "At 34 sites r²SCAN's search was repeated with twice the effort and another seed. Of their 50 lowest barriers, 37 stayed within 0.05 eV. The rest moved by a median of 24%, and three several-fold, mostly as the defect began in another form. At the full cutoff and with opposite finite differences, 12 hops' r²SCAN prefactors moved by 0.08 of a decade (root mean square; 20%), but the harmonic approximation itself wasn't tested. Converged again in cells eight times as large, in r²SCAN at the lower cutoff, 61 barriers moved by 0.10 eV (root mean square; 12% of their mean), and most where the defect rearranges the film widely. Nine more had saddles whose filled level lay over r²SCAN's conduction edge or within 0.3 eV of it, and at least four of those ionised. Even with their electrons kept at the defect, the nine fell by 25% on average (17% in HSE06 at those structures), and two by over 75%. At the same structures, 31 r²SCAN barriers differed in VASP by 0.05 eV (root mean square; 6%). Against the RPA at the same structures, 36 barriers of defects with H were on average 12% lower in r²SCAN, and 7 to 8% in HSE06 and DD-PBE0, while HISS's scattered by 12%. For 24 of bare vacancies, the root mean square difference was 5% in HSE06 and DD-PBE0, 10% in r²SCAN and 14% in HISS. ", "lab_check": "We found no measured barrier or rate that is known to be this defect's, so these values are unchecked. Models of films' anneals and transistors' drift that were built on like calculations have missed their tests against measurements.", "cell": {"atoms": "In24 Ga24 Zn24 O96", "side_Å": 13.11, "film's_density_g/cm³": 5.53}, "site": "cell 1, site 145 (In3Ga), an O that was chosen at random, apart from its cell's others", "charges": [{"charge": "+2", "start": {"vacant_O_site_in_the_perfect_film": {"its_metals_(and_how_many_O_each_has)": "Ga at 1.90 Å (5 O), In at 2.25 Å (6 O), In at 2.25 Å (6 O), In at 2.32 Å (5 O)", "Bader_charge_e": -1.33, "electron's_potential_energy_over_the_mean_at_O_eV": 0.36}}, "search": "12 relaxations at neighbouring places, 25 NEBs and 26 saddles, after pooling with another search in this cell", "hops": [{"hop": "the vacancy moves", "saddles_on_the_way": 6, "at_the_highest": "a rearrangement on the way", "film's_change": {"furthest_move": "Zn by 1.92 Å", "move_over_0.5_Å": "5 Zn, 13 O, 1 In and 1 Ga", "bonds_broken": "3 In–O, 1 Ga–O and 9 Zn–O", "bonds_made": "4 In–O and 6 Zn–O"}, "saddle": {"its_unstable_mode_moves_most": "Ga", "moving_O's_metals": "Ga at 1.86 Å (4 O), Zn at 1.96 Å (4 O), In at 2.36 Å (6 O)", "atoms_within_3.5_Å_of_the_moving_O_xyz": "O 0.00 0.00 0.00; Ga 1.83 0.27 -0.20; Zn -0.69 -0.15 1.82; In 0.38 -2.32 -0.26; Ga -1.08 1.87 -1.20; O 2.30 -1.46 0.46; O -1.83 2.08 0.48; O 2.09 0.08 -1.98; O -0.74 0.83 -2.71; O -0.90 -2.23 1.75; O 0.73 0.39 3.05; O -1.30 -2.56 -1.44; O 2.81 1.41 0.88; O -3.13 -1.03 0.44; O 0.25 3.13 -1.31", "imaginary_wavenumber_cm⁻¹": 103}, "end": {"metals_about_the_emptied_site": "GaZn3"}, "end_over_the_start_eV": {"r²SCAN": 0.61, "HSE06": 0.59, "DD-PBE0": 0.58, "HISS": 0.48, "HSE06, relaxed": 0.58}, "barrier_eV": {"r²SCAN": 0.82, "HSE06": 0.83, "DD-PBE0": 0.84, "HISS": 0.79, "HSE06, relaxed": 0.82}, "barrier's_range_across_methods": {"eV": 0.05, "percent_of_their_mean": 6}, "zero-point_change_eV": 0.04, "other_saddles_that_slow_it": [{"over_r²SCAN's_highest_eV": {"r²SCAN": -0.1, "HSE06": -0.18, "DD-PBE0": -0.22, "HISS": -0.3}, "imaginary_wavenumber_cm⁻¹": 71, "zero-point_change_eV": 0.07, "prefactor_THz": {"100 °C": 0.12, "250 °C": 0.18, "400 °C": 0.21}}], "rates": {"100 °C": {"prefactor_THz": 0.46, "log10_of_the_rate_per_second": {"r²SCAN": 0.5, "HSE06": 0.4, "DD-PBE0": 0.3, "HISS": 1.0, "HSE06, relaxed": 0.6}, "range_in_decades": 0.6}, "250 °C": {"prefactor_THz": 0.56, "log10_of_the_rate_per_second": {"r²SCAN": 3.7, "HSE06": 3.7, "DD-PBE0": 3.7, "HISS": 4.1, "HSE06, relaxed": 3.8}, "range_in_decades": 0.5}, "400 °C": {"prefactor_THz": 0.62, "log10_of_the_rate_per_second": {"r²SCAN": 5.5, "HSE06": 5.5, "DD-PBE0": 5.5, "HISS": 5.9, "HSE06, relaxed": 5.6}, "range_in_decades": 0.4}}, "notes": ["Its rates count the other saddle given too, while the barrier and the prefactor beside them are those of r²SCAN's highest alone. A height over it is from single points at both saddles, as the search left them, with spin tested only at a narrow gap. Relaxed HSE06 takes HSE06's."]}, {"hop": "the vacancy moves", "saddles_on_the_way": 4, "film's_change": {"furthest_move": "O by 2.42 Å", "move_over_0.5_Å": "16 O, 5 Zn, 2 Ga and 1 In", "bonds_broken": "2 In–O, 1 Ga–O and 7 Zn–O", "bonds_made": "4 In–O, 1 Ga–O and 4 Zn–O"}, "saddle": {"its_unstable_mode_moves_most": "O", "moving_O's_metals": "Ga at 1.77 Å (4 O), In at 1.98 Å (5 O)", "atoms_within_3.5_Å_of_the_moving_O_xyz": "O 0.00 0.00 0.00; Ga -0.34 -1.68 -0.47; In 1.75 0.89 0.26; O -0.19 2.36 0.88; O -1.92 -1.31 -1.31; Zn -1.30 2.31 -0.88; In -1.13 1.31 2.47; O -0.73 -2.82 0.89; O 2.84 -0.37 -1.21; O 0.76 -2.48 -1.73; O 2.75 -0.22 1.79; Zn 1.79 0.12 -2.85; In -1.62 -0.29 -3.01; O -2.33 -0.44 2.53", "imaginary_wavenumber_cm⁻¹": 122}, "end": {"metals_about_the_emptied_site": "InGaZn2"}, "end_over_the_start_eV": {"r²SCAN": 0.57, "HSE06": 0.62, "DD-PBE0": 0.62, "HISS": 0.57, "HSE06, relaxed": 0.6}, "barrier_eV": {"r²SCAN": 1.18, "HSE06": 1.15, "DD-PBE0": 1.15, "HISS": 1.06, "HSE06, relaxed": 1.14}, "barrier's_range_across_methods": {"eV": 0.12, "percent_of_their_mean": 10}, "zero-point_change_eV": 0.07, "rates": {"100 °C": {"prefactor_THz": 0.019, "log10_of_the_rate_per_second": {"r²SCAN": -5.7, "HSE06": -5.3, "DD-PBE0": -5.2, "HISS": -4.1, "HSE06, relaxed": -5.2}, "range_in_decades": 1.6}, "250 °C": {"prefactor_THz": 0.026, "log10_of_the_rate_per_second": {"r²SCAN": -1.0, "HSE06": -0.7, "DD-PBE0": -0.6, "HISS": 0.2, "HSE06, relaxed": -0.6}, "range_in_decades": 1.1}, "400 °C": {"prefactor_THz": 0.03, "log10_of_the_rate_per_second": {"r²SCAN": 1.6, "HSE06": 1.8, "DD-PBE0": 1.9, "HISS": 2.5, "HSE06, relaxed": 1.9}, "range_in_decades": 0.9}}}, {"hop": "the vacancy moves", "saddles_on_the_way": 5, "at_the_highest": "a rearrangement on the way", "film's_change": {"furthest_move": "O by 1.70 Å", "move_over_0.5_Å": "12 O, 4 Zn, 3 Ga and 1 In", "bonds_broken": "2 In–O, 2 Ga–O and 5 Zn–O", "bonds_made": "4 In–O, 3 Ga–O and 6 Zn–O"}, "saddle": {"its_unstable_mode_moves_most": "O", "moving_O's_metals": "Zn at 1.83 Å (4 O), In at 2.05 Å (5 O)", "atoms_within_3.5_Å_of_the_moving_O_xyz": "O 0.00 0.00 0.00; Zn -1.33 -1.24 -0.24; In 0.08 1.90 0.76; Ga 1.13 -0.69 -2.36; O 2.14 -1.64 -1.20; O 1.71 -1.49 2.02; O -0.59 -0.57 -2.97; O -1.48 -2.30 1.52; In -0.25 -1.27 2.86; O 1.14 2.87 -0.84; O 1.78 1.83 1.95; O -3.30 -0.48 0.40; O -1.79 2.82 0.39; O 1.51 1.09 -2.86; In 1.83 -2.87 0.40", "imaginary_wavenumber_cm⁻¹": 113}, "end": {"metals_about_the_emptied_site": "InGaZn"}, "end_over_the_start_eV": {"r²SCAN": 1.27, "HSE06": 1.4, "DD-PBE0": 1.42, "HISS": 1.47, "HSE06, relaxed": 1.41}, "barrier_eV": {"r²SCAN": 1.44, "HSE06": 1.59, "DD-PBE0": 1.61, "HISS": 1.65, "HSE06, relaxed": 1.61}, "barrier's_range_across_methods": {"eV": 0.21, "percent_of_their_mean": 14}, "zero-point_change_eV": 0.01, "rates": {"100 °C": {"prefactor_THz": 0.73, "log10_of_the_rate_per_second": {"r²SCAN": -7.6, "HSE06": -9.6, "DD-PBE0": -9.9, "HISS": -10.4, "HSE06, relaxed": -9.9}, "range_in_decades": 2.9}, "250 °C": {"prefactor_THz": 0.75, "log10_of_the_rate_per_second": {"r²SCAN": -2.0, "HSE06": -3.5, "DD-PBE0": -3.6, "HISS": -4.0, "HSE06, relaxed": -3.6}, "range_in_decades": 2.1}, "400 °C": {"prefactor_THz": 0.76, "log10_of_the_rate_per_second": {"r²SCAN": 1.1, "HSE06": 0.0, "DD-PBE0": -0.2, "HISS": -0.5, "HSE06, relaxed": -0.2}, "range_in_decades": 1.6}}}, {"hop": "the vacancy moves", "saddles_on_the_way": 5, "film's_change": {"furthest_move": "O by 2.62 Å", "move_over_0.5_Å": "14 O, 5 Zn, 3 Ga and 3 In", "bonds_broken": "4 In–O, 1 Ga–O and 5 Zn–O", "bonds_made": "10 In–O, 2 Ga–O and 6 Zn–O"}, "saddle": {"its_unstable_mode_moves_most": "O", "moving_O's_metals": "In at 2.11 Å (5 O), In at 2.14 Å (5 O), In at 2.64 Å (6 O)", "atoms_within_3.5_Å_of_the_moving_O_xyz": "O 0.00 0.00 0.00; In 0.92 1.00 1.62; In -0.35 -2.11 0.03; In 0.79 1.96 -1.58; O 2.13 1.59 -0.01; O -1.67 -1.51 -1.48; In 2.53 -0.81 -0.92; O 1.72 -2.42 0.13; Ga -1.18 -0.30 -2.75; O -0.36 2.61 1.73; O -1.02 -2.12 2.19; O 2.20 -0.71 2.32; O -3.14 0.81 0.53; In -2.38 -0.39 2.24; In -2.00 2.62 0.55; O 2.12 0.48 -2.64; Zn -3.27 -0.95 -0.56; O -0.53 1.42 -3.11", "imaginary_wavenumber_cm⁻¹": 122}, "end": {"metals_about_the_emptied_site": "InGaZn"}, "end_over_the_start_eV": {"r²SCAN": 0.92, "HSE06": 0.99, "DD-PBE0": 1.0, "HISS": 1.04, "HSE06, relaxed": 0.98}, "barrier_eV": {"r²SCAN": 1.48, "HSE06": 1.64, "DD-PBE0": 1.68, "HISS": 1.83, "HSE06, relaxed": 1.64}, "barrier's_range_across_methods": {"eV": 0.34, "percent_of_their_mean": 21}, "zero-point_change_eV": 0.0, "rates": {"100 °C": {"prefactor_THz": 0.2, "log10_of_the_rate_per_second": {"r²SCAN": -8.7, "HSE06": -10.9, "DD-PBE0": -11.4, "HISS": -13.4, "HSE06, relaxed": -10.8}, "range_in_decades": 4.6}, "250 °C": {"prefactor_THz": 0.19, "log10_of_the_rate_per_second": {"r²SCAN": -3.0, "HSE06": -4.5, "DD-PBE0": -4.9, "HISS": -6.3, "HSE06, relaxed": -4.5}, "range_in_decades": 3.3}, "400 °C": {"prefactor_THz": 0.18, "log10_of_the_rate_per_second": {"r²SCAN": 0.2, "HSE06": -1.0, "DD-PBE0": -1.3, "HISS": -2.4, "HSE06, relaxed": -1.0}, "range_in_decades": 2.6}}}]}, {"charge": "0", "start": {"vacant_O_site_in_the_perfect_film": {"its_metals_(and_how_many_O_each_has)": "Ga at 1.90 Å (5 O), In at 2.25 Å (6 O), In at 2.25 Å (6 O), In at 2.32 Å (5 O)", "Bader_charge_e": -1.33, "electron's_potential_energy_over_the_mean_at_O_eV": 0.36}, "trapped_electrons": {"in_a_bond_whose_level_is_mixed_with_r²SCAN's_highest_valence_state,_or_lies_under_it": "In with 3 O (and gains 0.69 e), In with 3 O (and gains 0.47 e)", "closest_of_those_metals": "In–In at 2.87 Å, against 3.28 in the perfect film"}}, "search": "13 relaxations at neighbouring places, 15 NEBs and 21 saddles", "ionising": "It can give electrons to the conduction band. In r²SCAN the lowest such way found has its top 1.19 eV over the start. That is only an upper bound, and has no rate, since the band lies well over its true edge at this k-point. That way is lower than any hop that was found at this charge, so in r²SCAN it would probably ionise first.", "hops": [{"hop": "the vacancy moves", "saddles_on_the_way": 2, "at_the_highest": "a rearrangement on the way", "film's_change": {"furthest_move": "O by 2.35 Å", "move_over_0.5_Å": "2 O, 1 In and 1 Zn", "bonds_broken": "1 In–O, 2 Ga–O and 1 Zn–O", "bonds_made": "1 In–O and 1 Zn–O"}, "saddle": {"its_unstable_mode_moves_most": "O", "moving_O's_metals": "Zn at 1.96 Å (5 O), Zn at 2.05 Å (4 O), In at 2.07 Å (5 O)", "atoms_within_3.5_Å_of_the_moving_O_xyz": "O 0.00 0.00 0.00; Zn 1.36 -1.33 0.48; Zn -0.87 0.03 1.86; In -0.86 1.83 -0.42; Ga 1.11 -0.01 -2.25; O 0.59 -1.16 2.40; O 2.10 -1.42 -1.53; O -1.15 2.08 1.78; O -2.50 1.12 -1.45; O 0.49 3.18 -1.10; O 3.30 -0.68 0.62", "imaginary_wavenumber_cm⁻¹": 147}, "end": {"trapped_electrons": {"of_the_highest_filled_level": "Ga with 3 O has 16% (and gains 0.66 e), In with 3 O has 13% (and gains 0.56 e)", "closest_of_those_metals": "Ga–In at 2.54 Å, against 3.42 in the perfect film"}, "metals_about_the_emptied_site": "InGaZn"}, "end_over_the_start_eV": {"r²SCAN": 1.55, "HSE06": 1.51, "DD-PBE0": 1.52, "HISS": 1.51, "HSE06, relaxed": 1.5}, "barrier_eV": {"r²SCAN": 2.24, "HSE06": 2.49, "DD-PBE0": 2.69, "HISS": 2.97, "HSE06, relaxed": 2.49}, "barrier's_range_across_methods": {"eV": 0.73, "percent_of_their_mean": 28}, "zero-point_change_eV": -0.08, "rates": {"100 °C": {"prefactor_THz": 760.0, "log10_of_the_rate_per_second": {"DD-PBE0": -21.5}}, "250 °C": {"prefactor_THz": 590.0, "log10_of_the_rate_per_second": {"DD-PBE0": -11.1}}, "400 °C": {"prefactor_THz": 530.0, "log10_of_the_rate_per_second": {"DD-PBE0": -5.4}}}, "notes": ["At the saddle, in r²SCAN, HSE06, HISS and relaxed HSE06, the highest filled level lies over the conduction edge or within 0.3 eV of it, so in a larger cell the band may take its electrons.", "At the saddle, in HISS, two electrons are unpaired, though the structure was found without spin.", "At the saddle, the program warns of gap_may_close in HISS."]}], "notes": ["Its first way out only rearranged the O about it, while its electrons stayed on the same two metals. The search went on past such minima, and counted them as its own site."]}], "note_on_the_runs": "A run of rough relaxations has up to four, with the time of all and the steps of the longest.", "run_times": ["rough r²SCAN relaxations of a search, in our DFT code, 3 runs (167 atoms): 322 to 421 s each on 8 vCPUs (AMD EPYC).", "rough r²SCAN bands, with their saddles and descents, in our DFT code, 26 runs (167 atoms): 182 to 1,144 s each on 8 vCPUs (AMD EPYC, AMD EPYC 9755, Intel Xeon).", "a rough r²SCAN saddle and its descents, in our DFT code, 7 runs (167 atoms): 270 to 602 s each on 4 vCPUs (AMD EPYC, AMD EPYC 9755, Intel Xeon).", "r²SCAN saddle search and single point, in our DFT code, 6 runs (167 atoms): 221 to 1,434 s each on 8 vCPUs (AMD EPYC, AMD EPYC 9755, Intel Xeon).", "single points in HSE06, DD-PBE0, HISS, with the search for lower states, in our DFT code, 5 runs (167 atoms): 38 to 302 s each on one H100.", "HSE06 saddle search and single point, in our DFT code, 3 runs (167 atoms): 29 to 34 s each on one H100.", "r²SCAN relaxation and single point, in our DFT code, 5 runs (167 atoms): 200 to 383 s each on 8 vCPUs (AMD EPYC, AMD EPYC 9755, Intel Xeon).", "HSE06 relaxation and single point, in our DFT code, 2 runs (167 atoms): 23 to 24 s each on one H100.", "the whole cell's rough r²SCAN force constants, by finite differences, in our DFT code, 5 runs (167 atoms): 170 to 199 s each on one H100.", "single points in HSE06, DD-PBE0, HISS, with the search for lower states, in our DFT code, 5 runs (167 atoms): 41 to 55 s each on one H200.", "HSE06 saddle search and single point, in our DFT code, 2 runs (167 atoms): 31 to 34 s each on one H200.", "HSE06 relaxation and single point, in our DFT code, 3 runs (167 atoms): 21 to 25 s each on one H200.", "the whole cell's rough r²SCAN force constants, by finite differences, in our DFT code, 2 runs (167 atoms): 164 to 217 s each on one H200.", "rough r²SCAN relaxations of a search, in our DFT code, 4 runs (167 atoms): 79 to 756 s each on 4 vCPUs (AMD EPYC, Intel Xeon).", "rough r²SCAN bands, with their saddles and descents, in our DFT code, 12 runs (167 atoms): 623 to 4,217 s each on 4 vCPUs (AMD EPYC, Intel Xeon).", "rough r²SCAN bands, with their saddles and descents, in our DFT code, 2 runs (167 atoms): 32 s each on one H100.", "the whole cell's rough r²SCAN force constants, by finite differences, in our DFT code (167 atoms): 10,184 s on 16 vCPUs (Intel Xeon).", "single points in r²SCAN, HSE06, DD-PBE0, HISS, with the search for lower states, in our DFT code, 2 runs (167 atoms): 40 to 41 s each on one H100."]}